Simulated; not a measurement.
{"material": "Fm-3m Cu(100) on Cmc2₁ Si₂N₂O(110)", "family": "metals on semiconductors and insulators", "design": {"substrate": "Si2N2O", "film": "Cu", "fit": 1}, "method": "One abrupt interface between two stoichiometric slabs in vacuum, at 0 K, with the film strained to the substrate. Indices are on the axes of each space group's standard setting. Each crystal was relaxed beforehand in r²SCAN+rVV10 in VASP. The learned potential PET-MAD ranked its faces and endings, and with D3 chose the arrangement, and but for magnetic metals and some other magnets set the film's thinning and inner displacements and each slab's far face, which DFT holds as they are. r²SCAN+rVV10 in our DFT code (PAW, 480 eV, dipole correction) relaxed up to 6 Å on each side of the interface, and the same atoms of each slab alone, for up to three pairs of endings. The values are those of the pair with the highest work of separation less the cost of its two cuts, which is the potential's less what the bare slabs gain in DFT. Band edges are those of the unstrained bulk crystals in HSE06, plus any spin–orbit shift from r²SCAN in VASP, lined up by the atoms' potentials in each slab's middle, and followed to the interface along any field there.", "check_against_measurements": {"summary": "The barriers were compared with published measurements on 249 pairs, whatever face was measured and with a pair's two barriers related by its measured gap, and were 0.45 eV off for electrons and 0.53 for holes (root mean square), with the largest misses on wide gaps. Their differences between two substrates under one metal beat predicting none, though for electrons only narrowly without the gaps of over 5 eV, but those between two metals on one substrate didn't: they were 0.44 eV off against 0.38, though 70% of those measured at 0.2 eV or more had the right sign. The works were compared with those of 62 pairs, mostly from liquid drops on ceramics or glass and then raised by 28% (the median by which the solid metals' calculated surface energies exceed their liquids' measured surface tensions), and were 0.76 J/m² too high on average, most of all on nitrides, SiC and diamond, and their differences were worse than predicting none (1.04 against 0.54 J/m²). The dipole is unchecked. Where two metals' barriers were calculated to differ by 0.65 eV or more, the measured difference was typically a third of that, so a ranking of metals is the calculation's, and may not hold in real contacts. The 25 electron barriers that were calculated at 0.6 eV or less, with 1.5 eV or more for holes, were 0.5 eV too low on average. About a fifth of the library was added after this comparison: most of its magnets, ordered alloys and semimetals, every crystal of over 24 atoms, and those with Pr, Nd or a noble gas. Eleven electron barriers with those metals, seven of them Cr's, were then 0.77 eV off, or 0.43 without Cr on BN, which was 2.2 eV too low. Three more were stopped unfinished.", "properties": {"electron barrier": {"bar": "missed, with an error in a change of substrate of 0.63 eV, against a bar of 0.40 and 1.31 for predicting no change", "least_change_taken_as_resolved": "0.65 eV"}, "hole barrier": {"bar": "missed, with an error in a change of substrate of 0.80 eV, against a bar of 0.40 and 1.71 for predicting no change", "least_change_taken_as_resolved": "0.8 eV"}}, "failed": {"a barrier's change between two metals on one substrate": "an error of 0.44 eV, against a bar of 0.40 and 0.38 for predicting no change", "work of separation": "an error in a change of 1.04 J/m², against a bar of 0.45 and 0.54 for predicting no change"}}, "warnings": ["Nothing tests how far the two crystals would react in time, or whether this interface could be grown. Other faces, endings or oxygen contents can give very different values."], "caution": "Some of these results are doubtful; see the notes after them.", "substrate": {"formula": "Si2N2O", "space_group": "Cmc2_1", "lattice_lengths_A": [8.874, 5.489, 4.849], "face": "(110)", "cells_in_the_ending": 1, "outer_planes_before_relaxing": "SiN, O at 0.6 Å, N at 1.2 Å, Si₂ at 1.6 Å", "on_the_relaxed_bare_face": "each element's outermost atom lies at a depth of 0.0 Å for N, 0.4 Å for Si and 0.5 Å for O", "hse06_gap_eV": 6.65, "r2scan_rvv10_gap_without_spin_orbit_coupling_eV": 5.54, "spin_orbit_coupling_included": false, "bare_ionisation_energy_eV": 7.83, "bare_electron_affinity_eV": 1.18}, "film": {"formula": "Cu", "space_group": "Fm-3m", "lattice_lengths_A": [3.569, 3.569, 3.569], "face": "(100)", "cells_in_the_ending": 1, "outer_planes_before_relaxing": "Cu, Cu at 1.8 Å", "note": "The lattice lengths are the unstrained crystal's, and the bare levels the strained film's.", "bare_work_function_eV": 4.63}, "fit": "4 cells of Cu(100) on 1 of Si₂N₂O(110), with [01-1] along [001], in 25.3 Å² and 68 atoms; the film is strained by +3.4% and −3.9% in the plane and +0.3% along its normal", "values": {"electron_barrier_eV": 4.02, "hole_barrier_eV": 2.63, "work_of_separation_J_per_m2": 1.93, "shortest_distance_across_A": 2.02, "interface_dipole_eV": -0.56}, "standard_errors": {}, "definitions": {"electron_barrier_eV": "The substrate's conduction edge less the Fermi level.", "hole_barrier_eV": "The Fermi level less the substrate's valence edge.", "work_of_separation_J_per_m2": "The energy to part the interface into two relaxed slabs, with the film still strained.", "shortest_distance_across_A": "The shortest distance between an atom of the substrate and one of the film.", "interface_dipole_eV": "How far joining raises the film's levels against the substrate's, from where a common vacuum level puts them."}, "search": ["the learned potential PET-MAD, with D3's dispersion, relaxed 32 placings, and has a work of separation of 2.09 J/m² for this one", "Si₂N₂O ends, before relaxing and in one cell of its face, in SiN, O at 0.6 Å, N at 1.2 Å, Si₂ at 1.6 Å"], "other_endings": [], "bonding": "shortest distance across 2.02 Å (Cu–N, the film's atom first); contacts within 1.17 times their covalent radii and 0.7 Å of both atoms' shortest: Cu–N 7.9 per nm² at 2.02–2.12 Å, Cu–Si 11.9 per nm² at 2.36–2.71 Å", "structure": {"cell_A": [[4.849, 0.0, 0.0], [0.0, 5.217, 0.0], [0.0, 0.0, 43.2]], "symbols": "N Si O N Si Si N O Si N N Si O N Si Si N O Si N N Si O N Si Si N O Si N N Si O N Si Si N O Si N Cu Cu Cu Cu Cu Cu Cu Cu Cu Cu Cu Cu Cu Cu Cu Cu Cu Cu Cu Cu Cu Cu Cu Cu Cu Cu Cu Cu", "substrate_atoms": 40, "positions_from_the_learned_potential_A": [[0.73, 2.26, 6.9], [2.23, 2.62, 7.32], [2.81, 4.1, 7.43], [3.18, 1.46, 8.06], [0.03, 1.68, 8.3], [2.43, 0.01, 8.58], [0.75, 0.19, 8.87], [0.22, 2.77, 9.53], [4.85, 4.31, 9.98], [3.17, 4.71, 10.04], [0.75, 4.51, 11.52], [2.42, 4.88, 11.59], [2.68, 1.17, 12.12], [3.17, 3.77, 12.68], [4.85, 4.01, 12.99], [2.42, 2.33, 13.23], [0.75, 2.56, 13.55], [0.25, 5.16, 14.11], [4.85, 1.45, 14.64], [3.17, 1.84, 14.71], [0.75, 1.61, 16.19], [2.42, 1.99, 16.25], [2.68, 3.5, 16.79], [3.17, 0.89, 17.35], [4.85, 1.12, 17.66], [2.42, 4.66, 17.9], [0.75, 4.89, 18.22], [0.25, 2.27, 18.78], [4.85, 3.78, 19.31], [3.18, 4.17, 19.38], [0.76, 3.93, 20.84], [2.42, 4.34, 20.93], [2.64, 0.65, 21.43], [3.18, 3.25, 22.04], [0.0, 3.47, 22.31], [2.43, 1.77, 22.6], [0.76, 2.05, 22.9], [0.35, 4.67, 23.37], [4.83, 0.94, 23.96], [3.16, 1.24, 24.05], [0.67, 2.33, 36.3], [1.88, 1.02, 34.58], [0.67, 2.33, 32.79], [1.88, 1.03, 31.03], [0.67, 2.35, 29.26], [1.9, 1.02, 27.54], [0.7, 2.26, 25.83], [3.1, 2.33, 36.3], [4.31, 1.02, 34.58], [3.1, 2.33, 32.79], [4.31, 1.03, 31.03], [3.1, 2.33, 29.28], [4.29, 1.03, 27.52], [3.11, 2.49, 25.63], [0.67, 4.94, 36.3], [1.88, 3.63, 34.58], [0.67, 4.94, 32.79], [1.88, 3.63, 31.03], [0.67, 4.93, 29.27], [1.91, 3.64, 27.47], [0.64, 4.9, 25.84], [3.1, 4.94, 36.3], [4.31, 3.63, 34.58], [3.1, 4.94, 32.79], [4.31, 3.63, 31.03], [3.1, 4.93, 29.29], [4.28, 3.63, 27.48], [3.01, 5.04, 25.63]], "relaxed_positions_A": [[0.73, 2.26, 6.9], [2.23, 2.62, 7.32], [2.81, 4.1, 7.43], [3.18, 1.46, 8.06], [0.03, 1.68, 8.3], [2.43, 0.01, 8.58], [0.75, 0.19, 8.87], [0.22, 2.77, 9.53], [4.85, 4.31, 9.98], [3.17, 4.71, 10.04], [0.75, 4.51, 11.52], [2.42, 4.88, 11.59], [2.68, 1.17, 12.12], [3.17, 3.77, 12.68], [4.85, 4.01, 12.99], [2.42, 2.33, 13.23], [0.75, 2.56, 13.55], [0.25, 5.16, 14.11], [4.85, 1.45, 14.64], [3.17, 1.84, 14.71], [0.75, 1.61, 16.19], [2.42, 1.99, 16.25], [2.68, 3.5, 16.79], [3.17, 0.89, 17.35], [4.85, 1.12, 17.66], [2.42, 4.66, 17.9], [0.75, 4.89, 18.22], [0.25, 2.27, 18.78], [4.85, 3.78, 19.31], [3.18, 4.17, 19.38], [0.76, 3.93, 20.84], [2.43, 4.34, 20.93], [2.65, 0.64, 21.45], [3.18, 3.24, 22.04], [0.01, 3.47, 22.31], [2.43, 1.78, 22.6], [0.76, 2.05, 22.9], [0.34, 4.67, 23.37], [4.84, 0.94, 23.99], [3.17, 1.27, 24.07], [0.65, 2.33, 36.38], [1.86, 1.03, 34.66], [0.65, 2.33, 32.87], [1.86, 1.03, 31.12], [0.65, 2.35, 29.32], [1.88, 1.03, 27.6], [0.69, 2.24, 25.87], [3.08, 2.33, 36.38], [4.29, 1.03, 34.66], [3.08, 2.33, 32.87], [4.29, 1.03, 31.12], [3.08, 2.34, 29.35], [4.27, 1.03, 27.57], [3.09, 2.52, 25.64], [0.65, 4.94, 36.38], [1.86, 3.64, 34.66], [0.65, 4.94, 32.87], [1.86, 3.64, 31.12], [0.65, 4.93, 29.33], [1.89, 3.65, 27.51], [0.61, 4.9, 25.88], [3.08, 4.94, 36.38], [4.29, 3.64, 34.66], [3.08, 4.94, 32.87], [4.29, 3.64, 31.12], [3.08, 4.93, 29.35], [4.26, 3.63, 27.53], [3.0, 5.08, 25.65]], "largest_force_eV_per_A": 0.014}, "notes_on_the_results": {"known_limit": "Against measurements of liquid metals on crystals with a gap, this method's works of separation did worse than predicting no change. They are those of ideal, clean faces, and can be many times the measured ones, above all on diamond, SiC and nitrides. "}, "run_times": ["structure search with the learned potential PET-MAD and D3 (68 atoms): 175 s on 16 vCPUs (AMD EPYC).", "r²SCAN+rVV10 potentials and edges of a bulk crystal in our DFT code (10 atoms): 12 s on 16 vCPUs (AMD EPYC).", "HSE06 band edges of a bulk crystal in our DFT code (10 atoms): 7 s on 16 vCPUs (AMD EPYC).", "r²SCAN+rVV10 relaxation of a slab in our DFT code, 3 runs (28 to 68 atoms): 19 to 186 s each on 16 vCPUs (AMD EPYC).", "r²SCAN+rVV10 single point of a slab in our DFT code, 3 runs (28 to 68 atoms): 21 to 120 s each on 16 vCPUs (AMD EPYC)."]}